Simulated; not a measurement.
{"series": "The slip by 1/6[1 1 -2] on (1 1 1), in the glide set in zinc-blende SiC, by free carriers", "what_changes": "the free carriers", "about": "These values are gathered from the members' own records, and the series may have further members that aren't given here. A pair of members is compared in the methods that have both. The methods disagree on it if two put it in opposite orders, each by more than any stated margin, and it's otherwise too close to tell if one is within that margin. Signs are counted likewise. A percentage is null where the mean size is within the margin. Agreement between methods doesn't show that they're right.", "quantities": [{"quantity": "the highest energy on the straight path, in mJ/m²", "methods_and_checks": [{"for": ["10×10²⁰ free electrons per cm³", "2×10²⁰ free electrons per cm³", "2×10²⁰ free holes per cm³", "10×10²⁰ free holes per cm³"], "about": "r²SCAN relaxed a member in the DFT code, with plane waves and PAW, and any other functional is a single point on that structure, scaled to its own volume but for HSE06 and TASK. The carriers have a uniform background of opposite charge in place of dopants, in the neutral crystal's lattice. The smearing weakens their binding, and a deep level can draw only on the carriers of this short cell. The energy of slip hasn't been checked against measurements. The effect of strain or of carriers hasn't been checked against measurements."}, {"for": ["none"], "about": "r²SCAN relaxed a member in the DFT code, with plane waves and PAW, and any other functional is a single point on that structure, scaled to its own volume but for HSE06 and TASK. The energy of slip hasn't been checked against measurements."}], "members": [{"member": "10×10²⁰ free electrons per cm³", "r2SCAN": 3079.0, "HSE06": 3140.0, "PBEsol": 2948.0, "LDA": 3043.0}, {"member": "2×10²⁰ free electrons per cm³", "r2SCAN": 3071.0, "HSE06": 3138.0, "PBEsol": 2919.0, "LDA": 3017.0}, {"member": "none", "note": "In HSE06 the DFT code warned of small_band_overlap. That is a numerical caution on a cell with little or no gap, and not a finding.", "r2SCAN": 3069.0, "HSE06": 3145.0, "PBEsol": 2910.0, "LDA": 3009.0}, {"member": "2×10²⁰ free holes per cm³", "r2SCAN": 2928.0, "HSE06": 2978.0, "PBEsol": 2795.0, "LDA": 2889.0}, {"member": "10×10²⁰ free holes per cm³", "r2SCAN": 2528.0, "HSE06": 2509.0, "PBEsol": 2441.0, "LDA": 2526.0}], "agreement": {"margin": 5.0, "all methods": {"on_each_member's_sign": {"agree": 5, "disagree": 0}, "on_each_pair's_order": {"agree": 7, "disagree": 1, "too_close_to_tell": 2}}, "HSE06 against r2SCAN": {"on_each_member's_sign": {"agree": 5, "disagree": 0}, "on_each_pair's_order": {"agree": 7, "disagree": 0, "too_close_to_tell": 3}, "mean_difference": 47.0, "mean_absolute_difference_as_percent_of_the_mean_size": 1.9, "mean_absolute_difference_in_changes_between_members_as_percent_of_their_mean_size": 16.6}, "PBEsol against r2SCAN": {"on_each_member's_sign": {"agree": 5, "disagree": 0}, "on_each_pair's_order": {"agree": 9, "disagree": 0, "too_close_to_tell": 1}, "mean_difference": -132.0, "mean_absolute_difference_as_percent_of_the_mean_size": 4.5, "mean_absolute_difference_in_changes_between_members_as_percent_of_their_mean_size": 13.3}, "LDA against r2SCAN": {"on_each_member's_sign": {"agree": 5, "disagree": 0}, "on_each_pair's_order": {"agree": 9, "disagree": 0, "too_close_to_tell": 1}, "mean_difference": -38.2, "mean_absolute_difference_as_percent_of_the_mean_size": 1.3, "mean_absolute_difference_in_changes_between_members_as_percent_of_their_mean_size": 10.8}}}]}